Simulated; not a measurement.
{"property": "segregation of a dopant, solute or vacancy to a planar fault", "host": "SiC", "host_structure": "4H", "fault": "stacking fault (4,1) on (0 0 0 1)", "guest": "In on a site of Si, at a charge of −1", "series": ["Guests on sites of Si at the stacking fault (4,1) on (0 0 0 1) in 4H-SiC"], "definition": "A segregation energy is that of the cell with the guest at a site, less that with it at the reference, 10.4 Å from the fault's middle. A negative one means that the fault binds the guest. The fault's numbers are Zhdanov's, counted towards the Si face. The cell has a uniform background of opposite charge, and no free carriers. The record is for this charge alone, which needn't be the stable one. The fault is polar: in r²SCAN an electron's potential energy steps by −0.068 eV across it, as the height rises towards the cation face. So a negative guest lies 0.068 eV higher anywhere below the fault, until free carriers screen the step. Its energies are shifted to count from the crystal on the other side, with the repeated cell's own field taken out. Every method takes r²SCAN's step, so they agree more than they otherwise would. The perfect crystal has two unlike sites, and the reference is the lower, which is hexagonal. Far from the fault the cubic one lies 0.038 eV higher in r²SCAN, and that much of such a site's energy isn't the fault's doing.", "method": "r²SCAN in VASP 6.6.1, with plane waves and PAW, in a fixed periodic cell of 216 sites, in which the faults lie 23 Å apart and the guest 10.7 Å from its images. The learned potential PET-MAD, which knows no charge, relaxed 24 starts, with the guest or its neighbours pushed off each site. r²SCAN relaxed every atom, from each ideal site, shaken and without symmetry. It took the PAW files C, Si and In_d, and our own optimiser moved the atoms. Any Bader charges are critic2's, on VASP's grid, and any moments are within the PAW spheres. The plane waves had a cutoff of 500 eV, with Gaussian smearing of 0.01 eV, and energies are taken to zero width. The k-mesh was 2×2×1, shifted off Γ. Each final structure was run with and without spin, unless it had closed shells and a gap of over 0.4 eV, and the lower state kept. HSE06 and PBEsol repeated the main sites as single points on r²SCAN's structures, at 500 and 500 eV. The structures were scaled by 1.001 for PBEsol, which brings the pure host to that functional's own volume. HSE06 began from r²SCAN's spin, at the one k-point (¼, ¼, ¼) and with a coarser grid for the orbitals, and its energies add r²SCAN's change from those to its own mesh and grid. There is no spin–orbit coupling, and no vibration or temperature. Neighbours are listed out to 2.30 Å, or to 1.22 times the nearest one's distance if that is more. The clean fault's and the perfect crystal's values are from smaller cells, with their own meshes and cutoffs. VASP's warning BRMIX is harmless where it comes from starting a charged cell with neutral atoms' densities.", "known_errors": "No segregation energy has been checked against a measurement. Wider or longer cells moved ten guests' energies by 0.003 eV (3%) on average, and at most by 0.019. A search with about three times the starts, and harder shakes, changed one of 32 cases drawn at random by over 0.01 eV: an interstitial H, by 0.08. None of those guests had a lone pair. Any checks and tests that are quoted were made in another program, our DFT code, on like cells. On 33 cases in semiconductors, the two programs' segregation energies differed on average by 0.005 eV (2%) in r²SCAN and 0.004 (2%) in HSE06, and at most by 0.04 of 1.5 eV.", "segregation_energy_on_the_site_nearest_the_fault's_middle_eV": {"r2SCAN": 0.027, "HSE06": 0.023, "PBEsol": 0.025}, "agreement": "The methods agree on the sign. They span 0.004, or 16% of their mean size.", "lowest_site_near_the_fault": {"height_ang": 2.82, "segregation_energy_eV": {"r2SCAN": -0.069, "HSE06": -0.074, "PBEsol": -0.067}}, "sites": [{"height_ang": 0.31, "segregation_energy_eV": {"r2SCAN": 0.027, "HSE06": 0.023, "PBEsol": 0.025}, "r2SCAN": {"without_the_guest": {"stacking": "cubic", "neighbours_ang": "3 C at 1.883, 1 C at 1.888"}, "neighbours_ang": "3 C at 2.119, 1 C at 2.130", "move_off_the_site_ang": 0.0, "bader_charge_e": 1.2, "gap_on_a_mesh_that_misses_the_band_edges_eV": 2.45}}, {"height_ang": -2.21, "segregation_energy_eV": {"r2SCAN": 0.097, "HSE06": 0.098, "PBEsol": 0.095}, "r2SCAN": {"without_the_guest": {"stacking": "cubic", "neighbours_ang": "3 C at 1.883, 1 C at 1.888"}, "neighbours_ang": "3 C at 2.119, 1 C at 2.129", "move_off_the_site_ang": 0.0, "bader_charge_e": 1.2, "gap_on_a_mesh_that_misses_the_band_edges_eV": 2.36}}, {"height_ang": 2.82, "segregation_energy_eV": {"r2SCAN": -0.069, "HSE06": -0.074, "PBEsol": -0.067}, "r2SCAN": {"without_the_guest": {"stacking": "hexagonal", "neighbours_ang": "3 C at 1.885, 1 C at 1.893"}, "neighbours_ang": "3 C at 2.121, 1 C at 2.130", "move_off_the_site_ang": 0.0, "bader_charge_e": 1.2, "gap_on_a_mesh_that_misses_the_band_edges_eV": 2.37}}, {"height_ang": -4.72, "segregation_energy_eV": {"r2SCAN": 0.114}, "r2SCAN": {"without_the_guest": {"stacking": "cubic", "neighbours_ang": "3 C at 1.882, 1 C at 1.888"}, "neighbours_ang": "4 C at 2.126", "move_off_the_site_ang": 0.01, "bader_charge_e": 1.2, "gap_on_a_mesh_that_misses_the_band_edges_eV": 2.21}}, {"height_ang": -9.76, "segregation_energy_eV": {"r2SCAN": 0.106}, "r2SCAN": {"without_the_guest": {"stacking": "cubic", "neighbours_ang": "3 C at 1.882, 1 C at 1.887"}, "neighbours_ang": "4 C at 2.126", "move_off_the_site_ang": 0.01, "bader_charge_e": 1.2, "gap_on_a_mesh_that_misses_the_band_edges_eV": 2.08}}, {"height_ang": 10.38, "role": "the reference", "stands_at_eV": 0.0, "r2SCAN": {"without_the_guest": {"stacking": "hexagonal", "neighbours_ang": "3 C at 1.885, 1 C at 1.893"}, "neighbours_ang": "3 C at 2.121, 1 C at 2.130", "move_off_the_site_ang": 0.0, "bader_charge_e": 1.2, "gap_on_a_mesh_that_misses_the_band_edges_eV": 2.08}}], "clean_fault_r2SCAN": {"energy_mJ_per_m2": 15.2, "expansion_along_the_normal_ang": -0.001, "volume_for_each_site_ang3": 10.31}, "perfect_crystal_r2SCAN": {"space_group": "P6_3mc (186)", "unstrained_cell_to_which_the_indices_refer": {"a_ang": 3.076, "b_ang": 3.076, "c_ang": 10.071, "alpha": 90.0, "beta": 90.0, "gamma": 120.0}, "bulk_modulus_at_fixed_shape_and_sites_GPa": 228, "unstrained_gap_on_its_own_denser_mesh_eV": 2.61}, "structures_r2SCAN": {"about": "The atoms are those nearest the guest, in Å from it, with z along the fault's normal.", "cell_ang": [[9.228, -5.328, 0.0], [0.0, 10.655, 0.0], [0.0, 0.0, 22.658]], "at_a_height_of_0.31_ang": ["In 0.000 0.000 0.000", "C -1.729 -0.998 -0.710", "C 0.000 1.997 -0.709", "C 1.729 -0.998 -0.710", "C 0.000 0.000 2.130", "Si 1.536 2.702 -0.017", "Si 3.108 -0.020 -0.017", "Si -1.572 -2.681 -0.017", "Si 1.572 -2.681 -0.017", "Si -3.108 -0.020 -0.017", "Si -1.536 2.702 -0.017", "Si 1.570 -0.906 -2.533", "Si -1.570 -0.906 -2.533", "Si 1.542 0.891 2.556", "Si 0.000 1.813 -2.532", "Si 0.000 -1.780 2.556", "Si -1.541 0.891 2.556"], "at_the_reference": ["In 0.000 0.000 0.000", "C -1.729 -0.998 -0.717", "C 1.729 -0.998 -0.717", "C 0.000 1.997 -0.716", "C 0.000 0.000 2.130", "Si -1.575 -2.678 -0.019", "Si 1.575 -2.679 -0.019", "Si -3.107 -0.024 -0.019", "Si 1.533 2.704 -0.019", "Si 3.107 -0.024 -0.019", "Si -1.532 2.704 -0.019", "Si -1.541 -0.890 2.556", "Si 1.541 -0.890 2.556", "Si 0.000 1.780 2.556", "Si 1.569 -0.906 -2.538", "Si -1.570 -0.906 -2.538", "Si -0.001 1.813 -2.538"]}, "run_times": ["r²SCAN relaxation of the perfect crystal, in VASP (8 atoms): 614 s on 16 vCPUs (AMD EPYC).", "r²SCAN relaxation of a fault, with single points of it and of the perfect crystal, in VASP, 2 runs (18 to 42 atoms): 239 to 619 s each on 32 vCPUs (AMD EPYC, Intel Xeon).", "a search of a guest's sites and forms on the learned potential PET-MAD (216 atoms): 150 s on 16 vCPUs (AMD EPYC).", "r²SCAN runs of the wide cell without a guest, in VASP, 2 runs (216 atoms): 466 to 3,154 s each on 32 vCPUs (AMD EPYC).", "r²SCAN relaxation and single point of a guest at one site, in VASP, 6 runs (216 atoms): 1,786 to 5,229 s each on 32 vCPUs (AMD EPYC, Intel Xeon).", "HSE06 single points on r²SCAN's structures, in VASP, 4 runs (216 atoms): 1,044 to 1,603 s each on 32 vCPUs (AMD EPYC, Intel Xeon).", "PBEsol search for the perfect crystal's volume, in VASP (8 atoms): 41 s on 16 vCPUs (AMD EPYC).", "PBEsol single points on r²SCAN's structures, in VASP, 4 runs (216 atoms): 206 to 338 s each on 32 vCPUs (AMD EPYC, Intel Xeon)."]}